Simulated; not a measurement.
{"property": "wetting of a surface by a metal: the energies of its first pseudomorphic layers", "metal": "Pd", "substrate": "V(110)", "series": ["Whole layers on V(110), by the metal", "Whole layers of Pd, by the substrate"], "slab": "The slab was cut from the bulk crystal, and its lowest 2 atoms are held. Its cell has 8 atoms.", "method": "Plane-wave PAW DFT, with a dipole correction, a 18×16 k-mesh and 0.15 eV of Gaussian smearing, from which the energies are extrapolated to none. r²SCAN+rVV10 (cutoff 450 eV) chose the structures. PBEsol (420 eV), rev-vdW-DF2 (420 eV) and RPBE (420 eV) relaxed those again wherever they give a value, with no wider search. Each of these has its own lattice constant. In the DFT code each final energy had a search for lower electronic states with collinear spins, which doesn't try every magnetic order. There is no spin–orbit, zero-point or thermal term, and no vibrations were calculated. The free atom is in each method's lowest state, which needn't be the real atom's.", "search": "Each layer has one atom in the face's smallest cell. It was relaxed from each deep hollow of the best stack so far. Each method then relaxed the best again from a shifted start with no symmetry, while the other places may be saddles. The buried layer began as the first, with its atom and the substrate's top one swapped. The face's smallest cell allows nothing with a longer period, such as a slightly denser or looser layer, a dislocation, a ripple, or an alloy or antiferromagnetic order within a layer, any of which could lie lower. The clean face is unreconstructed too, which favours wetting where the real one reconstructs.", "definitions": "A layer's energy is the best stack's with it less the best without it, for each atom, over the unstrained bulk metal. If the first is negative, a whole layer is lower than large islands on this bare surface, so the metal wets it in equilibrium. If it's positive, this pseudomorphic layer alone doesn't wet.", "known_errors": "This method missed our own mark against measurements. In r²SCAN+rVV10 the first layer's sign gave the observed growth in 29 of 35 pairs, and wrongly said 'wets' in 1 and 'does not wet' in 5, while guessing that metals alone are wetted gets 29. Most of the latter misses are cobalt's. Real growth needn't be in equilibrium, and no nitride or carbide was among those pairs. On twelve of their own faces, metals' layers, which should be zero, were within 0.04 eV of it (about 1% of their cohesive energies). The smallest cell can hold a layer that isn't stable. Growing a stack layer by layer can miss a lower one. ", "doubts": ["Bulk Pd is magnetic in r²SCAN+rVV10 and RPBE, which the real metal isn't.", "Some of these results are doubtful; see the notes after them."], "layers'_energies_over_the_bulk_metal_eV": {"layer 1": {"r²SCAN+rVV10": -0.91, "PBEsol": -0.86, "rev-vdW-DF2": -0.84, "RPBE": -0.91}, "layer 2": {"r²SCAN+rVV10": 0.18, "PBEsol": 0.18, "rev-vdW-DF2": 0.17, "RPBE": 0.17}, "layer 3": {"r²SCAN+rVV10": 0.16, "PBEsol": 0.17, "rev-vdW-DF2": 0.17, "RPBE": 0.16}}, "agreement_on_the_sign": {"layer 1": "all 4 methods agree", "layer 2": "all 4 methods agree", "layer 3": "all 4 methods agree"}, "first_layer's_change_of_the_surface_energy_J_per_m2": {"r²SCAN+rVV10": -2.32, "PBEsol": -2.21, "rev-vdW-DF2": -2.14, "RPBE": -2.25}, "first_layer's_binding_against_free_atoms_eV": {"r²SCAN+rVV10": 5.34, "PBEsol": 5.3, "rev-vdW-DF2": 4.86, "RPBE": 4.0}, "first_layer_buried_under_the_substrate's_top_layer_over_lying_on_it_eV": {"r²SCAN+rVV10": 0.91, "PBEsol": 0.85, "rev-vdW-DF2": 0.85, "RPBE": 0.92}, "free_atom's_unpaired_electrons": {"r²SCAN+rVV10": 0.0, "PBEsol": 0.0, "rev-vdW-DF2": 0.0, "RPBE": 0.0}, "bulk_metal_cohesive_energy_eV": {"r²SCAN+rVV10": 4.44, "PBEsol": 4.44, "rev-vdW-DF2": 4.02, "RPBE": 3.09}, "in_r²SCAN+rVV10": {"surface_cell_ang": [[2.577, 0.0], [1.718, 2.429]], "bulk_metal": "fcc, with a = 3.890 Å", "principal_strains_of_the_layers_percent": {"against its own fcc (111)": [8.2, -11.7], "against bcc (110) at the same volume per atom": [-3.6, -3.6]}, "clean_slab": {"work_function_eV": 4.67}, "with 1 layer": {"neighbours_beneath_from_the_first_layer_up": ["2 V at 2.59 Å and 1 V at 2.69 Å"], "bader_charges_from_the_first_layer_up_e": [-0.43], "Hirshfeld_moments_from_the_first_layer_up_muB": [0.0], "top_layer's_d_band_centre_within_-10_to_8_eV_of_the_Fermi_level_eV": -2.86, "work_function_eV": 4.25, "atoms_ang": ["V 0.000 0.000 2.000", "V 0.859 1.215 4.104", "V -0.001 -0.003 6.196", "V 0.855 1.208 8.303", "V -0.007 -0.012 10.405", "V 0.852 1.196 12.521", "V -0.008 -0.022 14.603", "V 0.843 1.195 16.687", "Pd 2.034 2.175 18.769"]}, "with 2 layers": {"neighbours_beneath_from_the_first_layer_up": ["2 V at 2.58 Å and 1 V at 2.74 Å", "2 Pd at 2.78 Å and 1 Pd at 2.88 Å, and straight above V at a depth of 4.39 Å"], "top_layer's_other_places_over_this_one_eV": {"2 Pd at 2.78 Å and 1 Pd at 2.88 Å": 0.01}, "bader_charges_from_the_first_layer_up_e": [-0.36, -0.08], "Hirshfeld_moments_from_the_first_layer_up_muB": [0.0, 0.0], "top_layer's_d_band_centre_within_-10_to_8_eV_of_the_Fermi_level_eV": -1.88, "work_function_eV": 5.5, "atoms_ang": ["V 0.000 0.000 2.000", "V 0.859 1.215 4.104", "V -0.002 -0.004 6.198", "V 0.851 1.206 8.301", "V -0.015 -0.016 10.406", "V 0.841 1.190 12.526", "V -0.013 -0.034 14.603", "V 0.857 1.170 16.658", "Pd 1.973 2.203 18.740", "Pd 5.095 3.640 21.052"]}, "with 3 layers": {"neighbours_beneath_from_the_first_layer_up": ["1 V at 2.59 Å, 1 V at 2.60 Å and 1 V at 2.73 Å", "1 Pd at 2.78 Å, 1 Pd at 2.79 Å and 1 Pd at 2.83 Å, and straight above V at a depth of 4.41 Å", "2 Pd at 2.75 Å and 1 Pd at 2.83 Å"], "top_layer's_other_places_over_this_one_eV": {"2 Pd at 2.74 Å and 1 Pd at 2.89 Å, and straight above Pd at a depth of 4.59 Å": 0.01}, "bader_charges_from_the_first_layer_up_e": [-0.38, -0.02, -0.03], "Hirshfeld_moments_from_the_first_layer_up_muB": [0.0, 0.0, 0.0], "top_layer's_d_band_centre_within_-10_to_8_eV_of_the_Fermi_level_eV": -1.94, "work_function_eV": 5.3, "atoms_ang": ["V 0.000 0.000 2.000", "V 0.859 1.215 4.104", "V -0.002 -0.002 6.197", "V 0.852 1.211 8.301", "V -0.012 -0.006 10.404", "V 0.846 1.204 12.522", "V -0.008 -0.017 14.604", "V 0.857 1.191 16.667", "Pd 2.005 2.201 18.763", "Pd 5.065 3.682 21.072", "Pd 8.160 5.134 23.346"]}, "with the buried layer": {"top_atoms_ang": ["V 0.861 1.216 12.512", "V -0.002 0.004 14.536", "Pd 0.732 1.306 16.709", "V 1.891 2.309 18.883"]}}, "notes_on_the_results": {"doubts": ["The program questioned the state or energy of the clean slab in r²SCAN+rVV10 (unconfirmed_state).", "The clean slab is magnetic in r²SCAN+rVV10, which may be an artefact, and the energies there include whatever of that magnetism the metal quenches."]}, "run_times": ["r²SCAN+rVV10 relaxation of a bulk metal in the DFT code, 2 runs (1 atoms): 9 to 10 s each on 8 vCPUs (AMD EPYC).", "r²SCAN+rVV10 relaxation of a clean slab (8 atoms): 446 s on 16 vCPUs (AMD EPYC).", "r²SCAN+rVV10 relaxation of whole layers, with the search for lower states, in the DFT code, 11 runs (9 to 11 atoms): 845 to 3,527 s each on 8 vCPUs (AMD EPYC, Intel Xeon).", "r²SCAN+rVV10 relaxation of whole layers from a shifted start, with no symmetry, in the DFT code, 4 runs (9 to 11 atoms): 195 to 517 s each on 8 vCPUs (AMD EPYC).", "PBEsol relaxation of a bulk metal in the DFT code, 2 runs (1 atoms): 7 to 11 s each on 8 vCPUs (AMD EPYC).", "PBEsol relaxation of a clean slab (8 atoms): 26 s on 16 vCPUs (AMD EPYC).", "PBEsol relaxation of whole layers, with the search for lower states, in the DFT code, 4 runs (9 to 11 atoms): 173 to 557 s each on 8 vCPUs (AMD EPYC).", "PBEsol relaxation of whole layers from a shifted start, with no symmetry, in the DFT code, 4 runs (9 to 11 atoms): 64 to 214 s each on 8 vCPUs (AMD EPYC).", "rev-vdW-DF2 relaxation of a bulk metal in the DFT code, 2 runs (1 atoms): 9 to 11 s each on 8 vCPUs (AMD EPYC).", "rev-vdW-DF2 relaxation of a clean slab (8 atoms): 33 s on 16 vCPUs (AMD EPYC).", "rev-vdW-DF2 relaxation of whole layers, with the search for lower states, in the DFT code, 4 runs (9 to 11 atoms): 175 to 516 s each on 8 vCPUs (AMD EPYC).", "rev-vdW-DF2 relaxation of whole layers from a shifted start, with no symmetry, in the DFT code, 4 runs (9 to 11 atoms): 49 to 222 s each on 8 vCPUs (AMD EPYC).", "RPBE relaxation of a bulk metal in the DFT code, 2 runs (1 atoms): 10 to 12 s each on 8 vCPUs (AMD EPYC).", "RPBE relaxation of a clean slab (8 atoms): 33 s on 16 vCPUs (AMD EPYC).", "RPBE relaxation of whole layers, with the search for lower states, in the DFT code, 4 runs (9 to 11 atoms): 205 to 557 s each on 8 vCPUs (AMD EPYC).", "RPBE relaxation of whole layers from a shifted start, with no symmetry, in the DFT code, 4 runs (9 to 11 atoms): 66 to 188 s each on 8 vCPUs (AMD EPYC).", "r²SCAN+rVV10 single point of a clean slab, with the search for lower states, in the DFT code (8 atoms): 440 s on 16 vCPUs (AMD EPYC).", "r²SCAN+rVV10 states of a free atom in the DFT code (1 atoms): 108 s on 8 vCPUs (AMD EPYC).", "PBEsol single point of a clean slab, with the search for lower states, in the DFT code (8 atoms): 38 s on 16 vCPUs (AMD EPYC).", "PBEsol states of a free atom in the DFT code (1 atoms): 14 s on 8 vCPUs (AMD EPYC).", "rev-vdW-DF2 single point of a clean slab, with the search for lower states, in the DFT code (8 atoms): 41 s on 16 vCPUs (AMD EPYC).", "rev-vdW-DF2 states of a free atom in the DFT code (1 atoms): 28 s on 8 vCPUs (AMD EPYC).", "RPBE single point of a clean slab, with the search for lower states, in the DFT code (8 atoms): 55 s on 16 vCPUs (AMD EPYC).", "RPBE states of a free atom in the DFT code (1 atoms): 18 s on 8 vCPUs (AMD EPYC)."]}